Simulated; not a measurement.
{"formula": "Na2MgSn2Se6", "space_group": "C2/m", "property": "band gap", "method": {"name": "HSE06, without phonons or spin–orbit coupling, but for the values that name the coupling", "program": "dft", "known_error": "In our tests on 150 semiconductors to which it gave 1 to 4 eV, HSE06 missed the measured gap by 0.3 eV on average, and was up to about 1 eV too narrow in ionic ones."}, "notes": ["HSE06's band edges were sought on its k-mesh, at points where the ground state's bands lie at or near their edges, and where its own levels pointed to a narrower gap. So a place that symmetry doesn't fix is usually taken from those bands, and is only rough.", "The change that spin–orbit coupling makes to the gap is from HSE06 made self-consistent with it.", "Coordinates of k are in the reciprocal axes of the conventional cell."], "values": {"band_gap_eV": 1.61, "gap_type": "indirect", "valence_top_at": "near k = (0.12, 0.41, −0.27)", "conduction_bottom_at": "zone-boundary point k = (0.5, 0.5, −0.5)", "least_direct_gap_eV": 1.92, "least_direct_gap_at": "zone-boundary point k = (0, 1, 0)", "band_gap_with_spin_orbit_eV": 1.6, "least_direct_gap_with_spin_orbit_eV": 1.9}, "structure": {"cell": {"a": 6.74, "b": 11.65, "c": 7.379, "beta": 108.16}, "sites": [["Na", "4g", 0, 0.1653, 0], ["Mg", "2c", 0, 0, 0.5], ["Sn", "4h", 0, 0.3309, 0.5], ["Se", "4i", 0.266, 0, 0.2854], ["Se", "8j", 0.2428, 0.1699, 0.7209]], "relaxed_in": "r²SCAN+rVV10", "starting_structure": "a guess, made by putting other elements into another crystal's structure, and relaxing or resizing it with learned potentials"}, "ground_state": {"method": "r²SCAN+rVV10", "program": "dft", "energy_above_hull_meV_per_atom": 4, "band_gap_eV": 1.21, "band_gap_with_spin_orbit_eV": 1.2, "magnetic_order": "none"}, "run_times": {"this_property": ["HSE06 single point with band energies, 2 runs (11 atoms): 13 s (18 k-points, bands at 3 k-points) and 43 s (63 k-points, bands at 7 k-points) on 16 vCPUs.", "HSE06+SOC single point with band energies (11 atoms, 18 k-points, bands at 3 k-points): 97 s on 16 vCPUs (AMD EPYC).", "Together these used 41 vCPU-minutes."]}}